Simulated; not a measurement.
{"property": "local vibrational modes of a defect", "host": "β-Si₃N₄", "formula": "Si3N4", "defect": "an interstitial O", "symbol": "O_i", "charge": "0", "space_group_of_the_host": "P6_3/m", "series": ["Local modes of an interstitial atom in β-Si₃N₄", "Local modes of O_i in β-Si₃N₄, by charge", "Local modes of O_i(0) across hosts"], "method": "Every value is calculated by DFT, and not measured, in the plane-wave PAW program VASP 6.6.1, and is in the meta-GGA r²SCAN unless it's under another method's name. The cell has 84 sites, on the lattice of r²SCAN in our DFT code, with one mean-value k-point, a cutoff of 500 eV and the PAW files N_GW_new, O_GW_new and Si. Each run began with a rough one in PBEsol. The form and spin that it starts from were the lowest at this charge in HSE06, in a search of many sites, shapes and spins in our DFT code, on an earlier build, in which this charge is stable for some Fermi levels. That leaves out states whose carrier spreads into the host's bands. Such a search misses a lower form in about 4% of cases. r²SCAN relaxed that start, and moved the light atom (O#1) by ±0.02 Å along three axes. The other force constants began as the perfect supercell's in r²SCAN, with guessed springs for new bonds. Those that a local mode needs were then calculated, by further moves along it, until at least 95% of it lay along calculated moves. That analysis is by our own code. To compare methods, the screened hybrid HSE06 and the GGAs PBEsol and RPBE were each set to relax the defect in that cell, and to move one light atom there along its stiffest axis. All keep that one lattice. Each method's own would change its values. There is no dispersion term, spin–orbit coupling, temperature or zero-point expansion of the lattice.", "lab_check": "For modes of heavier atoms, r²SCAN passed a check against 45 measured lines in semiconductors, with none in an oxide. It found no mode for one. Its harmonic values of the rest were 2.0% off on average and 9% at worst, and its changes between defects in one host were 8% off, with the right sign in 269 of the 270 that were over 3%. HSE06 was about 2% off, and PBEsol and RPBE 3 to 4% too low. Over both H and heavier atoms, 45 isotope shifts were 4.6% off. Most of the measured lines were read in abstracts, reviews and tables, and no mode in a gap of the host's bands was among them.", "known_error": "In 95 defects in oxides, nitrides and other crystals with wide gaps, a cell of about twice this size changed local modes by 0.5% on average and 2.6% at most, but for one that relaxed otherwise. A 2×2×2 k-mesh changed those of about 120 defects by 0.2% on average and 3% at most. Harder PAW files at 950 eV changed 115 defects' modes by 0.5% on average and 7% at most. Moving every atom changed three defects' by at most 0.2%. A mode near a band's edge can count as local in one cell and not in another, and one can be missed if it's weakly localised, above all in a gap, or if it lies mostly on a displaced neighbour. Under 1,000 cm⁻¹ HSE06's values, which come from its forces, are now and then rough. ", "definitions": "A local mode here lies outside the perfect crystal's phonon bands (over 1% above their top, or in a gap and 2.5% clear of them), and has at least 30% of its kinetic energy on the light atoms and their neighbours. The defect's other atoms may have modes of their own, which are given apart, and only where they were calculated and lie over 2% above the bands. The point group is that of the atoms within about 3 Å of the defect, to 0.05 Å. Modes that it makes degenerate are given as one, at their mean, since the cell's shape and its k-points can split them, and can lower the point group too. Wavenumbers are harmonic unless they're called anharmonic, and are for each element's commonest isotope. Whether a mode shows in infrared absorption or Raman scattering isn't calculated. A light atom's force constants and own wavenumbers are with every other atom held, along its three principal axes, and aren't lines of a spectrum. Its quartiles are those of the wavenumbers among which its kinetic energy along that axis is shared once all atoms move. Inside the host's bands these are rough, since they rest mostly on the perfect crystal's force constants, and are no sharp lines. A small v is a vacancy.", "structure_in_r²SCAN": {"shape": "One O lies between the sites, with 1 N at 1.51 Å and 1 Si at 1.79 Å.", "point_group": "Cs", "atoms_Å": {"O#1": "0.000 0.000 0.000", "N#2": "1.443 -0.456 0.000", "Si#3": "1.135 1.387 0.000"}, "largest_force_left_eV/Å": 0.007}, "electrons_in_r²SCAN": {"net_spin_μB": 0, "least_gap_within_one_spin_at_the_k_point_eV": 4.68, "energies_of_other_net_spins_above_it_unrelaxed_eV": {"2 μB": 4.25}}, "top_of_the_host's_phonon_bands_in_r²SCAN": "1121 cm⁻¹, from the force constants of a perfect cell of 168 sites. Those lack the long-range field of the longest longitudinal optical waves, which may lie higher, or in a gap. Without that field a gap among the optical bands can also close, and a mode in it then isn't listed.", "local_modes": "In r²SCAN none was found about O#1, whose motion is shared among the host's own modes, or only weakly localised.", "light_atoms_in_r²SCAN": [{"atom": "O#1", "neighbours_Å": {"N#2": 1.513, "Si#3": 1.793}, "angle_between_them_°": 68, "principal_axes": [{"axis": "-0.96 0.27 0.00", "force_constant_eV/Å²": 24.2, "own_wavenumber_cm⁻¹": 642, "quartiles_cm⁻¹": [350, 570, 740]}, {"axis": "0.27 0.96 0.00", "force_constant_eV/Å²": 14.3, "own_wavenumber_cm⁻¹": 492, "quartiles_cm⁻¹": [350, 520, 560]}, {"axis": "0.00 0.00 1.00", "force_constant_eV/Å²": 5.79, "own_wavenumber_cm⁻¹": 314, "quartiles_cm⁻¹": [190, 210, 360]}]}], "own_wavenumber_of_O#1_along_its_stiffest_axis": {"by_method_cm⁻¹": {"r²SCAN": 642, "HSE06": 688, "PBEsol": 642, "RPBE": 621}, "methods'_range_as_%_of_their_mean": 10.3}, "bonds_by_method_Å": {"O#1–N#2": {"r²SCAN": 1.513, "HSE06": 1.483, "PBEsol": 1.504, "RPBE": 1.526}}, "host_crystal": {"primitive_cell_Å": ["0.0000 0.0000 -2.9061", "3.8027 -6.5865 0.0000", "-7.6055 0.0000 0.0000"], "supercell_matrices": {"84 sites": [[2, 1, 0], [2, -1, -1], [-2, 0, -1]]}}, "run_times": ["r²SCAN relaxation, force constants and local modes, in VASP, in the small cell (85 atoms): 626 s on 16 vCPUs (AMD EPYC).", "HSE06 relaxation and displacements, in VASP, in the small cell (85 atoms): 775 s on 16 vCPUs (Intel Xeon).", "PBEsol relaxation and displacements, in VASP, in the small cell (85 atoms): 233 s on 16 vCPUs (Intel Xeon).", "RPBE relaxation and displacements, in VASP, in the small cell (85 atoms): 197 s on 16 vCPUs (Intel Xeon).", "r²SCAN single point at another spin, in VASP, in the small cell (85 atoms): 93 s on 16 vCPUs (AMD EPYC)."]}